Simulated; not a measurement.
{"property": "ideal tensile strength", "host": "TiN", "host_structure": "rock-salt", "load": "tension along [1 0 0]", "guest": "C on 1 of 8 N sites", "cell": "Ti8N7C", "series": ["The ideal strength of rock-salt TiN in tension along [1 0 0], with a guest on 1 of 8 N sites", "The ideal strength of rock-salt TiN in tension along [1 0 0], by its share of C on N sites"], "definition": "The crystal is stretched along [1 0 0], which is z, with its atoms and the other five stresses relaxed. The x axis is along [0 1 0]. The guests form an ordered, neutral superlattice, whether or not so much would dissolve. Its planes of guests can set the peak, so a random solution's strength may be quite different. The ideal strength is the first peak of the true stress against the engineering strain, along a path that keeps the cell's periodicity and the symmetry that the load leaves. It is an upper bound for a crystal with no defects, and real ones usually fail far below it.", "method": "r²SCAN, PBEsol and RPBE each relaxed the crystal and followed its own path, in VASP 6.6.1 (a patched build), in a cell of 16 atoms with 729 k-points and Methfessel–Paxton smearing of 0.2 eV. All values are from plane waves to 600 eV and the PAW datasets Ti_sv_GW, N_GW_new and C_GW_new. Stresses were corrected for the basis's Pulay stress. An optimiser of ours relaxed whatever the load's symmetry leaves free, until what was left should change the stress by about 1% or 0.02 GPa, though a point, even the peak, can be some 6% high where the crystal is about to give way. The highest point was then nudged, within that symmetry, and relaxed again more tightly. A fall of under 2% or 0.12 GPa isn't counted as a peak. The peak is the highest calculated point, so its strain can be off by half a step, and its stress can be about 2% low. The runs had no spin, and at the highest stress a start from parallel moments found no lower state. With no load, the cell was also relaxed from a shake, which found nothing over 0.015 eV lower. The pure host that it's compared with was followed in the same supercell, with only the symmetry of the guest's site, so that it too can give way by a soft phonon that those allow. The pure host's path, on its own usual k-mesh, was tested near its highest stress, and further back if it was unstable there. The test took the phonons by finite displacements (Phonopy), at the 16 wavevectors of a supercell of 32 atoms with 216 k-points, and long waves in every direction from the elastic constants under that stress. It misses instabilities at other wavevectors, and any that has healed by that strain. Wavevectors are in the conventional cell's reciprocal vectors. There is no spin–orbit coupling, zero-point motion or temperature.", "known_errors": "Values of this sort haven't been checked against measurements. In a sample of cases, a finer k-mesh with less smearing moved most peaks by under 1%, but several metals' by up to 7%. Where a curve pauses, the mesh can also decide whether that pause counts as the first peak, and so change the value severalfold. Single points in a second code, our DFT code, on the same structures gave most peak stresses within 2%, and all over 1 GPa within 6%. A metal's first slope is less certain than its peak. In tests of a metal with a guest, the finer mesh moved changes from the pure host of under 20% by up to 2 percentage points, so a smaller change means little.", "peak_stress_GPa": {"r2SCAN": 31.6, "PBEsol": 33.2, "RPBE": 26.2}, "strain_at_the_peak_percent": {"r2SCAN": 15.0, "PBEsol": 15.0, "RPBE": 15.0}, "how_the_path_ends": {"r2SCAN, PBEsol and RPBE": "The stress passes through a smooth peak."}, "earlier_instability": "Whether a distortion that the path forbids sets in earlier wasn't tested. In r²SCAN, in the pure host, the path becomes unstable at about 7.6% strain and 28.1 GPa, which is 83% of its highest stress of 34.1 in its own cell, by a soft phonon at q = (0.5, 0, -0.5). So the guest's cell may not reach its peak either.", "pure_host_peak_stress_on_the_same_k_points_GPa": {"r2SCAN": 31.8, "PBEsol": 33.2, "RPBE": 26.4}, "agreement_on_the_change": "Every method is within 2 percentage points of zero.", "unstrained_crystal": {"space_group": "Fm-3m (225)", "conventional_cell_to_which_the_indices_refer_as_a_mean_over_the_supercell": {"r2SCAN": {"a_ang": 4.243}, "PBEsol": {"a_ang": 4.215}, "RPBE": {"a_ang": 4.283}}, "volume_that_the_guest_adds_good_to_about_1_r2SCAN_ang3": 1.3, "structure_r2SCAN": {"cell_ang": [[4.243, 4.243, 0.0], [-4.243, 0.0, 4.243], [0.0, -4.243, 4.243]], "atoms_ang": ["Ti 0.000 0.000 0.000", "Ti 2.122 0.021 2.122", "N 0.000 -2.122 4.243", "Ti 0.021 2.122 2.122", "N -2.122 0.000 4.243", "Ti -2.122 -2.122 4.222", "N 0.000 0.000 6.365", "Ti 2.122 2.122 0.021", "N 0.000 0.000 2.122", "Ti -0.021 -2.122 2.122", "N 2.122 0.000 4.243", "Ti -2.122 -0.021 2.122", "N 0.000 2.122 4.243", "Ti 0.000 0.000 4.243", "N -2.122 -2.122 6.365", "C 2.122 2.122 2.122"]}}, "path_r2SCAN": {"columns": ["strain_percent", "stress_GPa", "energy_meV_per_atom", "volume_change_percent", "strain_along_x_percent", "strain_along_y_percent", "the_Ti–N_bond_that_stretches_most_ang"], "rows": ["0.0 | 0.01 | 0.0 | 0.0 | 0.0 | 0.0 | 2.143", "1.0 | 5.29 | 1.7 | 0.6 | -0.2 | -0.2 | 2.172", "2.5 | 12.0 | 9.5 | 1.6 | -0.4 | -0.4 | 2.217", "5.0 | 20.4 | 33.8 | 3.3 | -0.8 | -0.8 | 2.303", "7.5 | 26.2 | 68.1 | 4.9 | -1.2 | -1.2 | 2.397", "10.0 | 29.6 | 109.0 | 6.6 | -1.5 | -1.5 | 2.501", "12.5 | 31.2 | 153.0 | 8.3 | -1.9 | -1.9 | 2.605", "15.0 | 31.6 | 198.1 | 10.0 | -2.2 | -2.2 | 2.705", "17.5 | 31.2 | 242.9 | 11.6 | -2.5 | -2.5 | 2.794", "20.0 | 30.2 | 286.3 | 13.3 | -2.8 | -2.8 | 2.879"]}, "path_PBEsol_strain_percent_and_stress_GPa": "0.0 0.0; 1.0 5.59; 2.5 12.8; 5.0 21.7; 7.5 28.0; 10.0 31.6; 12.5 33.0; 15.0 33.2; 17.5 32.5; 20.0 31.3", "path_RPBE_strain_percent_and_stress_GPa": "0.0 0.0; 1.0 4.56; 2.5 10.4; 5.0 17.5; 7.5 22.3; 10.0 25.2; 12.5 26.2; 15.0 26.2; 17.5 25.6", "at_the_highest_stress_r2SCAN": {"space_group": "I4/mmm (139)", "stresses_xx_yy_zz_yz_xz_xy_GPa_tension_positive": [-0.02, -0.02, 31.6, 0.0, 0.0, 0.0], "bonds_in_the_cell_with_their_lengths_unstrained_and_here_ang": ["2 Ti–N: 2.14 to 2.70", "12 Ti–N: 2.12 to 2.44", "2 Ti–C: 2.10 to 2.18", "4 Ti–C: 2.10 to 2.09", "8 Ti–N: 2.12 to 2.09", "16 Ti–N: 2.12 to 2.07", "4 Ti–N: 2.14 to 2.06"], "structure": {"cell_ang": [[4.149, 4.149, 0.0], [-4.149, 0.0, 4.88], [0.0, -4.149, 4.88]], "atoms_ang": ["Ti 0.000 0.000 0.000", "Ti 2.075 -0.014 2.440", "N 0.000 -2.075 4.880", "Ti -0.014 2.075 2.440", "N -2.075 0.000 4.880", "Ti -2.075 -2.075 4.615", "N 0.000 0.000 7.319", "Ti 2.075 2.075 0.265", "N 0.000 0.000 2.440", "Ti 0.014 -2.075 2.440", "N 2.075 0.000 4.880", "Ti -2.075 0.014 2.440", "N 0.000 2.075 4.880", "Ti 0.000 0.000 4.880", "N -2.075 -2.075 7.319", "C 2.075 2.075 2.440"]}}, "run_times": ["r²SCAN relaxation of the crystal, in VASP, 2 runs (2 atoms): 29 to 165 s each on 16 vCPUs (AMD EPYC).", "r²SCAN relaxations of the crystal with its guest, in VASP (16 atoms): 1,652 s on 32 vCPUs (AMD EPYC).", "r²SCAN relaxations along the path, in VASP, 7 runs (16 atoms): 880 to 1,695 s each on 32 vCPUs (AMD EPYC, Intel Xeon).", "r²SCAN relaxations along the path, in VASP (2 atoms): 440 s on 16 vCPUs (AMD EPYC).", "r²SCAN phonons and stiffness of the unstrained crystal, in VASP (32 atoms): 1,745 s on 32 vCPUs (AMD EPYC).", "r²SCAN phonons and stiffness of the strained crystal, in VASP, 3 runs (32 atoms): 2,077 to 3,383 s each on 32 vCPUs (AMD EPYC, Intel Xeon).", "r²SCAN relaxation of the crystal, in VASP (16 atoms): 159 s on 32 vCPUs (AMD EPYC).", "r²SCAN single point at the peak, and a trial of moments, in VASP (16 atoms): 809 s on 32 vCPUs (AMD EPYC).", "PBEsol relaxation of the crystal, in VASP, 2 runs (16 atoms): 237 to 317 s each on 32 vCPUs (AMD EPYC, Intel Xeon).", "PBEsol relaxations along the path, in VASP, 5 runs (16 atoms): 585 to 1,485 s each on 32 vCPUs (AMD EPYC, Intel Xeon).", "RPBE relaxation of the crystal, in VASP, 2 runs (16 atoms): 172 to 295 s each on 32 vCPUs (AMD EPYC).", "RPBE relaxations along the path, in VASP, 6 runs (16 atoms): 631 to 1,350 s each on 32 vCPUs (AMD EPYC, Intel Xeon)."]}